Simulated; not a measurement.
{"formula": "Ca2AlSn", "space_group": "P2_1/m", "property": "Bader charges", "method": {"name": "r²SCAN, with Bader's analysis of the density", "program": "our DFT code", "known_error": "In our tests on over 100 crystals, our DFT code's and VASP's mean charges of an element differed by 0.01 e in the median, and by about 0.3 e at most, in perchlorates, where our DFT code's match a calculation with all the electrons."}, "notes": ["A Bader charge is not an oxidation state: in a salt it's usually smaller, and in an alloy it also counts how the atoms share the space.", "Our own script averages the atoms' charges, and gives any maximum of the density on a bond between two like atoms of a non-metal or metalloid to those atoms.", "Electrons between the atoms, as in an electride, count as an atom's unless the density has a maximum there.", "The values leave out spin–orbit coupling."], "structure": {"cell": {"a": 6.204, "b": 4.39, "c": 9.033, "beta": 107.3}, "sites": [["Ca", "2e", 0.211, 0.25, 0.4301], ["Ca", "2e", 0.7082, 0.25, 0.9293], ["Al", "2e", 0.6388, 0.25, 0.2865], ["Sn", "2e", 0.1419, 0.25, 0.7861]], "relaxed_in": "r²SCAN", "starting_structure": "a guess, made by putting other elements into a known structure and scaling its cell"}, "values": {"mean_charges_e": {"Ca": 1.36, "Al": -0.58, "Sn": -2.14}, "mean_basin_volumes_Å3": {"Ca": 16.4, "Al": 35.3, "Sn": 49.3}}, "ground_state": {"method": "r²SCAN", "program": "our DFT code", "energy_above_hull_meV_per_atom": 63, "magnetic_order": "none"}, "run_times": {"this_property": ["Our DFT code, r²SCAN single point with Bader charges (8 atoms, 378 k-points): 10 s on 16 vCPUs (Intel Xeon)."]}}